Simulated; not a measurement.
{"series": "The cleavage of bcc Fe, with Sn on Fe sites, 1 in 4 cells", "what_changes": "the plane", "about": "These values are gathered from the members' own records, and the series may have further members that aren't given here. A pair of members is compared in the methods that have both. The methods disagree on it if two put it in opposite orders, each by more than any stated margin, and it's otherwise too close to tell if one is within that margin. Signs are counted likewise. A percentage is null where the mean size is within the margin. Agreement between methods doesn't show that they're right.", "quantities": [{"quantity": "the change in the relaxed work of separation, in eV for each guest", "methods_and_checks": ["The work of separation is the energy to part the crystal at a cut, per unit area, and so is the sum of the two new faces' energies. The rigid one moves the two sides apart with no atom relaxed, and the traction is its slope with the opening. The relaxed work's change for each guest is the guest's energy on the new face less that in the crystal, which is the segregation energy in Rice and Wang's theory of embrittlement. A negative one weakens the crystal. The number of guests is fixed, as in a fast fracture, and every cell is neutral. PBEsol relaxed a member in VASP 6.6.1 (a patched build), and any other functional is a single point on its structures, strained to its own lattice but for HSE06 and r²SCAN+rVV10. On the cases calculated so far, the main method missed its check against published measurements, most of them taken from abstracts or at second hand: against solutes' measured enthalpies of segregation to elements' surfaces, the sign was right in 63 of 69. The size was off by 85% (0.33 eV) at the median of 30, and typically 1.7 times the measured one, and the order was right in 87% of the pairs whose measurements differ by over 30%."], "members": [{"member": "(1 1 0)", "PBEsol": -2.54, "r2SCAN": -2.02, "RPBE": -2.13, "r2SCAN+rVV10": -2.02}, {"member": "(1 0 0)", "note": "r²SCAN+rVV10 gave no result for the clean crystal. Its run crashed, or ran out of time or memory.", "PBEsol": -2.69, "r2SCAN": -1.81, "RPBE": -2.19}], "agreement": {"margin": 0.03, "all methods": {"on_each_member's_sign": {"agree": 2, "disagree": 0}, "on_each_pair's_order": {"agree": 0, "disagree": 1}}, "r2SCAN against PBEsol": {"on_each_member's_sign": {"agree": 2, "disagree": 0}, "on_each_pair's_order": {"agree": 0, "disagree": 1}, "mean_difference": 0.7, "mean_absolute_difference_as_percent_of_the_mean_size": 26.8, "mean_absolute_difference_in_changes_between_members_as_percent_of_their_mean_size": 240.0}, "RPBE against PBEsol": {"on_each_member's_sign": {"agree": 2, "disagree": 0}, "on_each_pair's_order": {"agree": 1, "disagree": 0}, "mean_difference": 0.455, "mean_absolute_difference_as_percent_of_the_mean_size": 17.4, "mean_absolute_difference_in_changes_between_members_as_percent_of_their_mean_size": 60.0}}}, {"quantity": "the change in the peak of the rigid traction, in per cent", "methods_and_checks": ["The work of separation is the energy to part the crystal at a cut, per unit area, and so is the sum of the two new faces' energies. The rigid one moves the two sides apart with no atom relaxed, and the traction is its slope with the opening. The relaxed work's change for each guest is the guest's energy on the new face less that in the crystal, which is the segregation energy in Rice and Wang's theory of embrittlement. A negative one weakens the crystal. The number of guests is fixed, as in a fast fracture, and every cell is neutral. PBEsol relaxed a member in VASP 6.6.1 (a patched build), and any other functional is a single point on its structures, strained to its own lattice but for HSE06 and r²SCAN+rVV10. On the cases calculated so far, the main method missed its check against published measurements, most of them taken from abstracts or at second hand: against solutes' measured enthalpies of segregation to elements' surfaces, the sign was right in 63 of 69. The size was off by 85% (0.33 eV) at the median of 30, and typically 1.7 times the measured one, and the order was right in 87% of the pairs whose measurements differ by over 30%."], "members": [{"member": "(1 1 0)", "PBEsol": -17.6, "r2SCAN": -10.0, "RPBE": -14.5, "r2SCAN+rVV10": -9.7}, {"member": "(1 0 0)", "note": "r²SCAN+rVV10 gave no result for the clean crystal. Its run crashed, or ran out of time or memory.", "PBEsol": -18.0, "r2SCAN": -18.6, "RPBE": -19.5}], "agreement": {"margin": 1.0, "all methods": {"on_each_member's_sign": {"agree": 2, "disagree": 0}, "on_each_pair's_order": {"agree": 0, "disagree": 0, "too_close_to_tell": 1}}, "r2SCAN against PBEsol": {"on_each_member's_sign": {"agree": 2, "disagree": 0}, "on_each_pair's_order": {"agree": 0, "disagree": 0, "too_close_to_tell": 1}, "mean_difference": 3.5, "mean_absolute_difference_as_percent_of_the_mean_size": 23.0, "mean_absolute_difference_in_changes_between_members_as_percent_of_their_mean_size": null}, "RPBE against PBEsol": {"on_each_member's_sign": {"agree": 2, "disagree": 0}, "on_each_pair's_order": {"agree": 0, "disagree": 0, "too_close_to_tell": 1}, "mean_difference": 0.8, "mean_absolute_difference_as_percent_of_the_mean_size": 12.9, "mean_absolute_difference_in_changes_between_members_as_percent_of_their_mean_size": null}}}]}